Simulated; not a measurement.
{"material": "P6₃/mmc NbSe₂(0001) on Pnma Ca₂GeO₄(101)", "family": "metals on semiconductors and insulators", "design": {"substrate": "Ca2GeO4", "film": "NbSe2", "fit": 1}, "method": "One abrupt interface between two stoichiometric slabs in vacuum, at 0 K, with the film strained to the substrate. Indices are on the axes of each space group's standard setting. Each crystal was relaxed beforehand in r²SCAN+rVV10 in VASP. The learned potential PET-MAD ranked its faces and endings, and with D3 chose the arrangement, and but for magnetic metals and some other magnets set the film's thinning and inner displacements and each slab's far face, which DFT holds as they are. r²SCAN+rVV10 in our DFT code (PAW, 480 eV, dipole correction) relaxed up to 6 Å on each side of the interface, and the same atoms of each slab alone, for up to three pairs of endings. The values are those of the pair with the highest work of separation less the cost of its two cuts, which is the potential's less what the bare slabs gain in DFT. Band edges are those of the unstrained bulk crystals in HSE06, plus any spin–orbit shift from r²SCAN in VASP, lined up by the atoms' potentials in each slab's middle, and followed to the interface along any field there.", "check_against_measurements": {"summary": "The barriers were compared with published measurements on 249 pairs, whatever face was measured and with a pair's two barriers related by its measured gap, and were 0.45 eV off for electrons and 0.53 for holes (root mean square), with the largest misses on wide gaps. Their differences between two substrates under one metal beat predicting none, though for electrons only narrowly without the gaps of over 5 eV, but those between two metals on one substrate didn't: they were 0.44 eV off against 0.38, though 70% of those measured at 0.2 eV or more had the right sign. The works were compared with those of 62 pairs, mostly from liquid drops on ceramics or glass and then raised by 28% (the median by which the solid metals' calculated surface energies exceed their liquids' measured surface tensions), and were 0.76 J/m² too high on average, most of all on nitrides, SiC and diamond, and their differences were worse than predicting none (1.04 against 0.54 J/m²). The dipole is unchecked. Where two metals' barriers were calculated to differ by 0.65 eV or more, the measured difference was typically a third of that, so a ranking of metals is the calculation's, and may not hold in real contacts. The 25 electron barriers that were calculated at 0.6 eV or less, with 1.5 eV or more for holes, were 0.5 eV too low on average. About a fifth of the library was added after this comparison: most of its magnets, ordered alloys and semimetals, every crystal of over 24 atoms, and those with Pr, Nd or a noble gas. Eleven electron barriers with those metals, seven of them Cr's, were then 0.77 eV off, or 0.43 without Cr on BN, which was 2.2 eV too low. Three more were stopped unfinished.", "properties": {"electron barrier": {"bar": "missed, with an error in a change of substrate of 0.63 eV, against a bar of 0.40 and 1.31 for predicting no change", "least_change_taken_as_resolved": "0.65 eV"}, "hole barrier": {"bar": "missed, with an error in a change of substrate of 0.80 eV, against a bar of 0.40 and 1.71 for predicting no change", "least_change_taken_as_resolved": "0.8 eV"}}, "failed": {"a barrier's change between two metals on one substrate": "an error of 0.44 eV, against a bar of 0.40 and 0.38 for predicting no change", "work of separation": "an error in a change of 1.04 J/m², against a bar of 0.45 and 0.54 for predicting no change"}}, "known_limit": "Against measurements of liquid metals on crystals with a gap, this method's works of separation did worse than predicting no change. They are those of ideal, clean faces, and can be many times the measured ones, above all on diamond, SiC and nitrides.", "warnings": ["Only those faces of Ca₂GeO₄ that have small cells were tried, so it may have one of lower energy.", "Nothing tests how far the two crystals would react in time, or whether this interface could be grown. Other faces, endings or oxygen contents can give very different values."], "caution": "Some of these results are doubtful; see the notes after them.", "substrate": {"formula": "Ca2GeO4", "space_group": "Pnma", "lattice_lengths_A": [11.354, 6.769, 5.237], "face": "(101)", "cells_in_the_ending": 1, "outer_planes_before_relaxing": "Ca₂, O₃ at 0.6 Å, Ca₂O at 1.3 Å, GeO₂ at 1.6 Å (the cut goes through a plane of Ca₄, and leaves it partly filled, with Ca₂)", "on_the_relaxed_bare_face": "each element's outermost atom lies at a depth of 0.0 Å for Ca, 0.3 Å for O and 1.1 Å for Ge", "hse06_gap_eV": 5.45, "r2scan_rvv10_gap_without_spin_orbit_coupling_eV": 4.23, "spin_orbit_coupling_included": true, "bare_ionisation_energy_eV": 5.49, "bare_electron_affinity_eV": 0.04}, "film": {"formula": "NbSe2", "space_group": "P6_3/mmc", "lattice_lengths_A": [3.467, 3.467, 12.687], "face": "(0001)", "cells_in_the_ending": 1, "outer_planes_before_relaxing": "Se, Nb at 1.7 Å", "on_the_relaxed_bare_face": "each element's outermost atom lies at a depth of 0.0 Å for Se and 1.7 Å for Nb", "note": "The lattice lengths are the unstrained crystal's, and the bare levels the strained film's.", "bare_work_function_eV": 5.78}, "fit": "8 cells of NbSe₂(0001) on 1 of Ca₂GeO₄(101), with [11-20] along [010], in 84.6 Å² and 160 atoms; the film is strained by +4.1% and −2.4% in the plane and −0.4% along its normal", "values": {"electron_barrier_eV": 4.46, "hole_barrier_eV": 0.99, "work_of_separation_J_per_m2": 0.46, "shortest_distance_across_A": 2.96, "interface_dipole_eV": 1.29}, "standard_errors": {}, "definitions": {"electron_barrier_eV": "The substrate's conduction edge less the Fermi level.", "hole_barrier_eV": "The Fermi level less the substrate's valence edge.", "work_of_separation_J_per_m2": "The energy to part the interface into two relaxed slabs, with the film still strained.", "shortest_distance_across_A": "The shortest distance between an atom of the substrate and one of the film.", "interface_dipole_eV": "How far joining raises the film's levels against the substrate's, from where a common vacuum level puts them."}, "search": ["the learned potential PET-MAD, with D3's dispersion, relaxed 32 placings, and has a work of separation of 0.67 J/m² for this one", "Ca₂GeO₄ ends, before relaxing and in one cell of its face, in Ca₂, O₃ at 0.6 Å, Ca₂O at 1.3 Å, GeO₂ at 1.6 Å (the cut goes through a plane of Ca₄, and leaves it partly filled, with Ca₂)", "NbSe₂ ends, before relaxing and in one cell of its face, in Se, Nb at 1.7 Å"], "other_endings": [], "bonding": "shortest distance across 2.96 Å (Se–O, the film's atom first); contacts within 1.17 times their covalent radii and 0.7 Å of both atoms' shortest: Se–Ca 7.1 per nm² at 3.04–3.18 Å", "structure": {"cell_A": [[6.769, 0.0, 0.0], [0.0, 12.504, 0.0], [0.0, 0.0, 44.8]], "symbols": "Ca Ca O O O O Ca Ca O O Ge O O Ge Ge O O Ge O O Ca Ca O O O O Ca Ca Ca Ca O O O O Ca Ca O O Ge O O Ge Ge O O Ge O O Ca Ca O O O O Ca Ca Ca Ca O O O O Ca Ca O O Ge O O Ge Ge O O Ge O O Ca Ca O O O O Ca Ca Ca Ca O O O O Ca Ca O O Ge O O Ge Ge O O Ge O O Ca Ca O O O O Ca Ca Se Nb Se Se Nb Se Se Nb Se Se Nb Se Se Nb Se Se Nb Se Se Nb Se Se Nb Se Se Nb Se Se Nb Se Se Nb Se Se Nb Se Se Nb Se Se Nb Se Se Nb Se Se Nb Se", "substrate_atoms": 112, "positions_from_the_learned_potential_A": [[0.32, 3.78, 7.26], [6.44, 10.45, 7.27], [3.22, 12.42, 7.58], [0.24, 0.03, 7.55], [1.69, 5.33, 7.63], [5.29, 4.87, 8.02], [5.0, 0.87, 8.47], [5.07, 7.02, 8.66], [5.12, 9.33, 8.6], [1.43, 10.27, 8.47], [1.76, 12.03, 8.41], [3.73, 2.65, 9.21], [6.49, 2.7, 9.09], [1.7, 5.99, 9.21], [5.06, 3.75, 9.39], [3.09, 7.0, 9.64], [0.32, 7.03, 9.61], [5.06, 10.13, 10.16], [5.1, 11.91, 10.12], [1.72, 0.13, 10.09], [1.73, 2.52, 10.36], [1.67, 8.89, 10.32], [1.68, 4.82, 10.56], [5.08, 4.58, 10.94], [3.64, 9.83, 11.15], [6.46, 9.8, 11.19], [0.02, 5.94, 11.74], [0.04, 12.14, 11.68], [3.38, 12.17, 11.69], [3.36, 5.93, 11.75], [3.1, 1.98, 12.29], [0.29, 1.98, 12.27], [1.69, 7.42, 12.38], [5.08, 7.03, 12.86], [5.08, 3.03, 13.0], [5.08, 9.31, 13.07], [5.08, 11.73, 13.27], [1.69, 12.33, 13.3], [1.69, 1.61, 13.3], [3.68, 4.85, 13.84], [6.48, 4.85, 13.84], [1.69, 8.16, 13.95], [5.08, 5.88, 14.22], [3.09, 9.19, 14.33], [0.29, 9.19, 14.33], [5.08, 12.43, 14.87], [5.08, 1.71, 14.87], [1.69, 2.31, 14.9], [1.69, 4.73, 15.1], [1.69, 11.01, 15.17], [1.69, 7.01, 15.31], [5.08, 6.64, 15.79], [3.68, 12.05, 15.89], [6.48, 12.05, 15.89], [0.0, 8.12, 16.46], [0.0, 1.86, 16.46], [3.38, 1.86, 16.46], [3.38, 8.12, 16.46], [3.09, 4.18, 17.03], [0.29, 4.18, 17.03], [1.69, 9.59, 17.14], [5.08, 9.23, 17.61], [5.08, 5.22, 17.75], [5.08, 11.51, 17.83], [5.08, 1.42, 18.02], [1.69, 2.02, 18.05], [1.69, 3.8, 18.06], [3.68, 7.05, 18.59], [6.48, 7.05, 18.59], [1.69, 10.36, 18.71], [5.08, 8.07, 18.97], [3.09, 11.38, 19.09], [0.29, 11.38, 19.09], [5.08, 2.12, 19.63], [5.08, 3.91, 19.63], [1.69, 4.5, 19.66], [1.69, 6.92, 19.85], [1.69, 0.7, 19.93], [1.69, 9.2, 20.07], [5.08, 8.85, 20.51], [3.68, 1.75, 20.64], [6.48, 1.74, 20.61], [6.76, 10.34, 21.21], [6.77, 4.05, 21.27], [3.42, 4.07, 21.28], [3.39, 10.31, 21.22], [3.09, 6.4, 21.71], [0.3, 6.4, 21.74], [1.71, 11.77, 21.88], [5.07, 11.41, 22.35], [5.09, 7.36, 22.56], [5.11, 1.22, 22.63], [5.1, 3.62, 22.81], [1.7, 4.3, 22.79], [1.7, 6.08, 22.78], [3.67, 9.19, 23.3], [6.47, 9.23, 23.27], [1.68, 0.06, 23.47], [5.07, 10.23, 23.7], [3.12, 1.06, 23.89], [0.38, 1.19, 23.63], [5.15, 4.27, 24.49], [5.02, 6.04, 24.37], [1.8, 6.89, 24.31], [1.64, 9.17, 24.41], [1.65, 2.94, 24.58], [1.82, 11.35, 24.75], [5.05, 10.89, 25.27], [3.59, 3.94, 25.32], [6.53, 3.76, 25.39], [3.31, 6.09, 25.71], [3.56, 12.34, 25.74], [0.07, 10.22, 37.54], [0.07, 12.28, 35.88], [0.07, 10.22, 34.25], [1.78, 11.31, 31.37], [0.11, 12.45, 29.77], [1.78, 11.36, 28.1], [5.15, 7.1, 37.54], [5.15, 9.15, 35.88], [5.15, 7.09, 34.25], [0.08, 8.21, 31.32], [5.18, 9.26, 29.67], [0.08, 8.22, 27.98], [3.46, 10.22, 37.54], [3.46, 12.28, 35.88], [3.46, 10.22, 34.25], [5.18, 11.31, 31.37], [3.47, 12.42, 29.78], [5.19, 11.38, 28.15], [1.77, 7.1, 37.54], [1.77, 9.15, 35.88], [1.77, 7.09, 34.25], [3.47, 8.21, 31.29], [1.76, 9.27, 29.67], [3.46, 8.24, 27.98], [0.07, 3.97, 37.54], [0.07, 6.03, 35.88], [0.07, 3.97, 34.25], [1.76, 5.09, 31.28], [0.05, 6.18, 29.66], [1.73, 5.05, 28.03], [5.15, 0.85, 37.54], [5.15, 2.9, 35.88], [5.15, 0.84, 34.25], [0.08, 2.0, 31.36], [5.18, 3.03, 29.66], [0.08, 1.94, 28.02], [3.46, 3.97, 37.54], [3.46, 6.03, 35.88], [3.46, 3.97, 34.25], [5.15, 5.1, 31.31], [3.47, 6.15, 29.65], [5.17, 5.07, 28.02], [1.77, 0.85, 37.54], [1.77, 2.9, 35.88], [1.77, 0.84, 34.25], [3.47, 2.01, 31.33], [1.75, 3.0, 29.67], [3.47, 1.94, 28.04]], "relaxed_positions_A": [[0.32, 3.78, 7.26], [6.44, 10.45, 7.27], [3.22, 12.42, 7.58], [0.24, 0.03, 7.55], [1.69, 5.33, 7.63], [5.29, 4.87, 8.02], [5.0, 0.87, 8.47], [5.07, 7.02, 8.66], [5.12, 9.33, 8.6], [1.43, 10.27, 8.47], [1.76, 12.03, 8.41], [3.73, 2.65, 9.21], [6.49, 2.7, 9.09], [1.7, 5.99, 9.21], [5.06, 3.75, 9.39], [3.09, 7.0, 9.64], [0.32, 7.03, 9.61], [5.06, 10.13, 10.16], [5.1, 11.91, 10.12], [1.72, 0.13, 10.09], [1.73, 2.52, 10.36], [1.67, 8.89, 10.32], [1.68, 4.82, 10.56], [5.08, 4.58, 10.94], [3.64, 9.83, 11.15], [6.46, 9.8, 11.19], [0.02, 5.94, 11.74], [0.04, 12.14, 11.68], [3.38, 12.17, 11.69], [3.36, 5.93, 11.75], [3.1, 1.98, 12.29], [0.29, 1.98, 12.27], [1.69, 7.42, 12.38], [5.08, 7.03, 12.86], [5.08, 3.03, 13.0], [5.08, 9.31, 13.07], [5.08, 11.73, 13.27], [1.69, 12.33, 13.3], [1.69, 1.61, 13.3], [3.68, 4.85, 13.84], [6.48, 4.85, 13.84], [1.69, 8.16, 13.95], [5.08, 5.88, 14.22], [3.09, 9.19, 14.33], [0.29, 9.19, 14.33], [5.08, 12.43, 14.87], [5.08, 1.71, 14.87], [1.69, 2.31, 14.9], [1.69, 4.73, 15.1], [1.69, 11.01, 15.17], [1.69, 7.01, 15.31], [5.08, 6.64, 15.79], [3.68, 12.05, 15.89], [6.48, 12.05, 15.89], [0.0, 8.12, 16.46], [0.0, 1.86, 16.46], [3.38, 1.86, 16.46], [3.38, 8.12, 16.46], [3.09, 4.18, 17.03], [0.29, 4.18, 17.03], [1.69, 9.59, 17.14], [5.08, 9.23, 17.61], [5.08, 5.22, 17.75], [5.08, 11.51, 17.83], [5.08, 1.42, 18.02], [1.69, 2.02, 18.05], [1.69, 3.8, 18.06], [3.68, 7.05, 18.59], [6.48, 7.05, 18.59], [1.69, 10.36, 18.71], [5.08, 8.07, 18.97], [3.09, 11.38, 19.09], [0.29, 11.38, 19.09], [5.08, 2.12, 19.63], [5.08, 3.91, 19.63], [1.69, 4.5, 19.66], [1.69, 6.92, 19.85], [1.69, 0.7, 19.93], [1.69, 9.2, 20.07], [5.08, 8.84, 20.53], [3.68, 1.74, 20.65], [6.48, 1.74, 20.63], [6.75, 10.33, 21.18], [6.77, 4.05, 21.23], [3.4, 4.07, 21.23], [3.39, 10.31, 21.19], [3.1, 6.37, 21.73], [0.3, 6.39, 21.76], [1.71, 11.74, 21.92], [5.07, 11.4, 22.36], [5.09, 7.35, 22.51], [5.11, 1.19, 22.59], [5.1, 3.6, 22.82], [1.69, 4.28, 22.8], [1.7, 6.06, 22.78], [3.68, 9.17, 23.28], [6.47, 9.2, 23.25], [1.67, 0.03, 23.49], [5.07, 10.2, 23.69], [3.11, 1.05, 23.9], [0.37, 1.16, 23.67], [5.14, 4.24, 24.46], [5.05, 6.02, 24.38], [1.8, 6.87, 24.32], [1.65, 9.16, 24.31], [1.66, 2.91, 24.54], [1.83, 11.34, 24.79], [5.04, 10.82, 25.28], [3.59, 3.94, 25.33], [6.51, 3.72, 25.4], [3.31, 6.12, 25.7], [3.61, 12.32, 25.71], [0.08, 10.23, 37.69], [0.08, 12.28, 36.04], [0.08, 10.22, 34.4], [1.77, 11.32, 31.4], [0.13, 12.47, 29.76], [1.76, 11.35, 28.1], [5.16, 7.1, 37.69], [5.16, 9.16, 36.04], [5.16, 7.1, 34.4], [0.09, 8.2, 31.4], [5.21, 9.21, 29.72], [0.09, 8.22, 28.0], [3.47, 10.23, 37.69], [3.47, 12.28, 36.04], [3.47, 10.22, 34.4], [5.15, 11.34, 31.37], [3.41, 12.47, 29.78], [5.16, 11.37, 28.19], [1.78, 7.1, 37.69], [1.78, 9.16, 36.04], [1.78, 7.1, 34.4], [3.45, 8.23, 31.34], [1.72, 9.28, 29.72], [3.46, 8.27, 28.04], [0.08, 3.97, 37.69], [0.08, 6.03, 36.04], [0.08, 3.97, 34.4], [1.78, 5.1, 31.3], [0.02, 6.2, 29.71], [1.76, 5.09, 28.11], [5.16, 0.85, 37.69], [5.16, 2.9, 36.04], [5.16, 0.85, 34.4], [0.07, 1.98, 31.41], [5.21, 3.02, 29.69], [0.06, 1.95, 28.0], [3.47, 3.97, 37.69], [3.47, 6.03, 36.04], [3.47, 3.97, 34.4], [5.16, 5.07, 31.37], [3.54, 6.2, 29.71], [5.18, 5.06, 28.03], [1.78, 0.85, 37.69], [1.78, 2.9, 36.04], [1.78, 0.85, 34.4], [3.47, 2.02, 31.37], [1.73, 2.95, 29.7], [3.47, 1.98, 28.04]], "largest_force_eV_per_A": 0.049}, "notes_on_the_results": {"warnings": ["The slab of Ca₂GeO₄ carries a field, by which its levels are put 0.19 eV higher at the interface than in its middle. The values are less sure for that.", "Ca₂GeO₄'s bare levels, and so the dipole, are those of its partly filled plane, and may be far from a real surface's. So may the line-up, where the crystals hardly bond."]}, "run_times": ["structure search with the learned potential PET-MAD and D3 (160 atoms): 417 s on 16 vCPUs (AMD EPYC).", "r²SCAN+rVV10 potentials and edges of a bulk crystal in our DFT code (28 atoms): 8 s on 16 vCPUs (AMD EPYC).", "HSE06 band edges of a bulk crystal in our DFT code (28 atoms): 22 s on 60 vCPUs (AMD EPYC).", "r²SCAN+rVV10 relaxation of a slab in our DFT code, 3 runs (48 to 160 atoms): 58 to 684 s each on 16 vCPUs (AMD EPYC).", "r²SCAN+rVV10 single point of a slab in our DFT code (160 atoms): 804 s on 60 vCPUs (AMD EPYC).", "r²SCAN+rVV10 single point of a slab in our DFT code, 2 runs (48 to 112 atoms): 43 to 484 s each on 16 vCPUs (AMD EPYC, Intel Xeon)."]}